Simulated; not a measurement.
{"subject": "Diffusion of Ti along the Σ7 (321)[-111] symmetric tilt boundary of Al (fcc)", "series": ["Solutes and the host's own atoms diffusing along the Σ7 (321)[-111] symmetric tilt boundary of Al (fcc), in which the moving element changes", "Diffusion of Ti along grain boundaries of Al (fcc), in which the boundary changes", "Diffusion of Ti along the Σ7 (321)[-111] symmetric tilt boundary of metals, in which the host changes"], "method": "Plane-wave PAW r²SCAN, at a cutoff of 360 eV, with no spin–orbit coupling, zero-point energy, tunnelling or entropy. The periodic cell has 208 sites and one defect, 10.2 Å from its images. Its size is fixed, as are the atoms at its second boundary, 14.3 Å away. The perfect crystal's cell has 108 sites, and meshes that are about as dense. The perfect crystal's lowest form was also relaxed in r²SCAN in a cell of 256 sites. That changes its lowest energy by -0.12 eV in r²SCAN, and the segregation energies count from there. PBEsol and RPBE take r²SCAN's change. The perfect crystal's barriers are still the smaller cell's. A learned potential proposed the defect's forms and the hops between them, some of several atoms at once, within about 4.5 Å of the boundary. An optimiser of ours then relaxed on r²SCAN's forces the forms that might be lowest, and the forms and saddles of the lowest routes, aiming at 0.03 eV/Å, on 4 k-points and with a Gaussian smearing of 0.25 eV. Those runs had no spin. It passed by those of the host's hops that the potential, corrected by the case's DFT results, put about 0.3 eV or more under their route's top. Hops in which atoms pass from site to site in a ring round the cell were left out. Each relaxed hop was traced from end to end, in steps that move no atom by more than about 1 Å, so a short one may have no points but its ends and its top. No frequencies were calculated. Each energy is a single point on 17 k-points, with a search for lower electronic states, extrapolated from a smearing of 0.15 eV. There the program solves a few k-points and interpolates to the rest, and the search's trials take a coarser mesh. The other methods are such single points on r²SCAN's deciding structures, on 17 k-points, scaled to their own volume of Al: PBEsol (330 eV, lengths × 1.0048) and RPBE (330 eV, lengths × 1.0177). Lengths, charges and moments are r²SCAN's. A route is a chain of hops that carries Ti on without end, at least partly along the named direction, and its migration barrier is its highest point over that defect's lowest form. A guest and its vacancy or extra atom travel together, within about half the cell's width, so routes on which they part are left out. Each activation energy counts from the lowest state in its own cell, so where the boundary binds the mover it can have a higher one than the crystal and still carry more. An activation energy adds the cost of forming that defect from the lowest state of Ti in the same cell, with the host's atoms taken from or given to the perfect crystal.", "known_errors": "In random cases without a gap, a second search, twice as hard and on another potential, changed the easiest direction's value by 0.03 eV on average (2% of the mean value), and by over 0.1 eV in 4 of 32, and the other direction's by 0.02 eV on average (1% of the mean value), and by over 0.1 eV in 3 of 32. In tests, mostly of metals' grain boundaries, a new search in a cell of about twice the area changed the easiest direction's value by 0.15 eV on average (8% of the mean value), and by over 0.1 eV in 7 of 12, and the other direction's by 0.13 eV on average (6% of the mean value), and by over 0.1 eV in 3 of 11. One ordered boundary or interface at 0 K isn't a real one, which is more disordered and has many routes. Ti in Al still feels its images in these cells. ", "lab_check": "This sort missed its lab check, of activation energies in metals. Differences between guests in one metal were off by 0.41 eV, or 148% of their measured size. Differences between metals' self-diffusion were off by 0.50 eV, or 54% of their measured size. Most guests' measurements are of the triple product, which includes segregation, and were compared with the route's top over the guest in the perfect crystal. The median of three of our higher-energy boundaries stood for a polycrystal. Each was taken in its easiest direction, though a real polycrystal needs the harder ones too.", "clean_boundary": {"method": "r²SCAN", "crystal": "fcc", "sigma": 7, "disorientation_deg": 38.21, "energy_J_m2": 0.642, "excess_volume_A": 0.44, "work_of_separation_J_m2": 1.57, "roomiest_hole_radius_A": 2.24, "roomiest_hole_radius_in_the_bulk_A": 2.0, "repeat_in_coincidence_cells": 1, "found_by": "A search of 1,942 trials on interatomic potentials, ranked by the learned PET-MAD, varied the grains' slide, the boundary's number of atoms and its repeat, at the crystal's composition. r²SCAN relaxed the lowest candidates, and this is the lowest of those that ended soundly, or the simplest that ties with it."}, "doubts": ["Some of these results are doubtful; see the notes after them."], "in_the_perfect_crystal": [{"defect": "Ti on a site", "searched": {"PET-MAD": {"starts": 5, "forms": 1}, "r²SCAN": {"forms": 1}}, "forms": [{"form": "A", "Ti": {"neighbours_A": {"Al": [2.8, 2.8, 2.8, 2.8, 2.8, 2.8, 2.8, 2.8, 2.8, 2.8, 2.81, 2.81]}, "next_atom_beyond_those_A": 4.01, "Voronoi_volume_A3": 15.6, "from_the_nearest_Al_site_A": 0.0}, "over_the_lowest_form_eV": {"r²SCAN": 0.0}}], "lowest_form_over_the_lowest_state_of_Ti_here_eV": {"r²SCAN": 0.0, "PBEsol": 0.0, "RPBE": 0.0}}, {"defect": "Ti in place of Al, with one Al vacancy", "searched": {"PET-MAD": {"starts": 20, "forms": 5, "paths": 15}, "r²SCAN": {"forms": 4, "paths": 1}}, "forms": [{"form": "A", "Ti": {"neighbours_A": {"Al": [2.79, 2.79, 2.8, 2.8, 2.8, 2.8, 2.8, 2.8, 2.82, 2.82, 2.82, 2.82]}, "next_atom_beyond_those_A": 3.99, "Voronoi_volume_A3": 15.6, "from_the_nearest_Al_site_A": 0.03}, "emptiest_Al_site_before_it_was_emptied": {"neighbours_A": {"Al": [2.82, 2.82, 2.82, 2.82, 2.82, 2.82, 2.82, 2.82, 2.82, 2.82, 2.82, 2.82]}, "next_atom_beyond_those_A": 3.99, "Voronoi_volume_A3": 15.9}, "nearest_atom_to_that_site_now_A": 2.77, "Ti_to_that_A": 3.96, "over_the_lowest_form_eV": {"r²SCAN": 0.0}}, {"form": "B", "Ti": {"neighbours_A": {"Al": [2.79, 2.79, 2.79, 2.79, 2.79, 2.8, 2.8, 2.8, 2.8, 2.8, 2.8]}, "next_atom_beyond_those_A": 3.94, "Voronoi_volume_A3": 16.6, "from_the_nearest_Al_site_A": 0.0}, "emptiest_Al_site_before_it_was_emptied": {"neighbours_A": {"Al": [2.82, 2.82, 2.82, 2.82, 2.82, 2.82, 2.82, 2.82, 2.82, 2.82, 2.82, 2.82]}, "next_atom_beyond_those_A": 3.99, "Voronoi_volume_A3": 15.9}, "nearest_atom_to_that_site_now_A": 2.75, "Ti_to_that_A": 2.83, "over_the_lowest_form_eV": {"r²SCAN": 0.34}}], "lowest_form_over_the_lowest_state_of_Ti_here_eV": {"r²SCAN": 0.64, "PBEsol": 0.69, "RPBE": 0.57}, "main_hops": [{"hop": 1, "between_forms": ["B", "B"], "atoms_that_move_A": [["Ti", 2.83]], "Ti_at_the_top": {"neighbours_A": {"Al": [2.62, 2.62, 2.62, 2.62, 3.01, 3.01, 3.01, 3.02]}, "next_atom_beyond_those_A": 3.66, "Voronoi_volume_A3": 19.8}, "top_over_its_two_ends_eV": {"r²SCAN": [1.34, 1.34]}, "top_over_the_lowest_form_eV": {"r²SCAN": 1.68}}], "lowest_route_in_any_direction": {"hops_in_a_repeat": 4, "repeat_A": 2.83, "highest_hop": 1, "migration_barrier_eV": {"r²SCAN": 1.68, "PBEsol": 1.58, "RPBE": 1.48}}}, {"defect": "Ti as an interstitial, or on a site beside an interstitial Al atom", "not_calculated": "The learned potential put this defect's forms, and any routes that it found, over 1 eV above another's."}], "at_the_boundary": [{"defect": "Ti on a site", "searched": {"PET-MAD": {"starts": 32, "forms": 16}, "r²SCAN": {"forms": 4}}, "forms": [{"form": "A", "Ti": {"height_A": 3.34, "neighbours_A": {"Al": [2.74, 2.78, 2.8, 2.8, 2.8, 2.8, 2.81, 2.81, 2.82, 2.82, 2.83, 2.84]}, "next_atom_beyond_those_A": 3.99, "Voronoi_volume_A3": 15.6, "from_the_nearest_Al_site_A": 0.03}, "over_the_lowest_form_eV": {"r²SCAN": 0.0}}, {"form": "B", "Ti": {"height_A": 2.01, "neighbours_A": {"Al": [2.76, 2.79, 2.82, 2.82, 2.86, 2.86, 2.9, 2.9, 2.93, 2.98, 3.01, 3.03]}, "next_atom_beyond_those_A": 3.49, "Voronoi_volume_A3": 17.2, "from_the_nearest_Al_site_A": 0.05}, "over_the_lowest_form_eV": {"r²SCAN": 0.0}}], "lowest_form_over_the_lowest_state_of_Ti_here_eV": {"r²SCAN": 0.0, "PBEsol": 0.0, "RPBE": 0.0}}, {"defect": "Ti in place of Al, with one Al vacancy", "searched": {"PET-MAD": {"starts": 292, "forms": 294, "paths": 435}, "r²SCAN": {"forms": 17, "paths": 9, "further_tops_looked_at": 6}}, "forms": [{"form": "A", "Ti": {"height_A": 1.96, "neighbours_A": {"Al": [2.8, 2.81, 2.81, 2.83, 2.86, 2.87, 2.88, 2.89, 2.93, 2.96, 3.01, 3.01]}, "next_atom_beyond_those_A": 3.46, "Voronoi_volume_A3": 17.2, "from_the_nearest_Al_site_A": 0.12}, "emptiest_Al_site_before_it_was_emptied": {"height_A": 0.5, "neighbours_A": {"Al": [2.61, 2.67, 2.68, 2.7, 2.72, 2.72, 2.79, 2.8, 2.97, 3.15]}, "next_atom_beyond_those_A": 3.73, "Voronoi_volume_A3": 16.3}, "nearest_atom_to_that_site_now_A": 2.26, "Ti_to_that_A": 4.48, "over_the_lowest_form_eV": {"r²SCAN": 0.0}}, {"form": "B", "Ti": {"height_A": 3.38, "neighbours_A": {"Al": [2.75, 2.76, 2.76, 2.78, 2.8, 2.81, 2.83, 2.85, 2.86, 2.87, 2.89, 2.93]}, "next_atom_beyond_those_A": 3.93, "Voronoi_volume_A3": 15.9, "from_the_nearest_Al_site_A": 0.07}, "emptiest_Al_site_before_it_was_emptied": {"height_A": 0.5, "neighbours_A": {"Al": [2.61, 2.67, 2.68, 2.7, 2.72, 2.72, 2.79, 2.8, 2.97, 3.15]}, "next_atom_beyond_those_A": 3.73, "Voronoi_volume_A3": 16.3}, "nearest_atom_to_that_site_now_A": 2.3, "Ti_to_that_A": 3.66, "over_the_lowest_form_eV": {"r²SCAN": 0.07}}, {"form": "C", "Ti": {"height_A": 2.09, "neighbours_A": {"Al": [2.74, 2.75, 2.77, 2.78, 2.81, 2.84, 2.85, 2.85, 2.87, 2.9, 2.94, 3.04]}, "next_atom_beyond_those_A": 3.75, "Voronoi_volume_A3": 16.3, "from_the_nearest_Al_site_A": 0.13}, "emptiest_Al_site_before_it_was_emptied": {"height_A": 0.5, "neighbours_A": {"Al": [2.61, 2.67, 2.68, 2.7, 2.72, 2.72, 2.79, 2.8, 2.97, 3.15]}, "next_atom_beyond_those_A": 3.73, "Voronoi_volume_A3": 16.3}, "nearest_atom_to_that_site_now_A": 2.23, "Ti_to_that_A": 3.25, "over_the_lowest_form_eV": {"r²SCAN": 0.1}}, {"form": "D", "Ti": {"height_A": 1.77, "neighbours_A": {"Al": [2.67, 2.76, 2.78, 2.8, 2.8, 2.81, 2.84, 2.84, 2.86, 2.87, 3.14]}, "next_atom_beyond_those_A": 3.84, "Voronoi_volume_A3": 17.2, "from_the_nearest_Al_site_A": 0.21}, "emptiest_Al_site_before_it_was_emptied": {"height_A": 0.5, "neighbours_A": {"Al": [2.61, 2.67, 2.68, 2.7, 2.72, 2.72, 2.79, 2.8, 2.97, 3.15]}, "next_atom_beyond_those_A": 3.73, "Voronoi_volume_A3": 16.3}, "nearest_atom_to_that_site_now_A": 1.97, "Ti_to_that_A": 2.64, "over_the_lowest_form_eV": {"r²SCAN": 0.41}}, {"form": "E", "Ti": {"height_A": 0.57, "neighbours_A": {"Al": [2.65, 2.66, 2.67, 2.67, 2.71, 2.73, 2.79, 2.83, 2.88, 3.11, 3.34]}, "next_atom_beyond_those_A": 3.79, "Voronoi_volume_A3": 16.1, "from_the_nearest_Al_site_A": 0.21}, "emptiest_Al_site_before_it_was_emptied": {"height_A": 1.96, "neighbours_A": {"Al": [2.67, 2.74, 2.75, 2.79, 2.8, 2.8, 2.83, 2.83, 2.86, 2.87, 2.98]}, "next_atom_beyond_those_A": 3.91, "Voronoi_volume_A3": 16.3}, "nearest_atom_to_that_site_now_A": 1.81, "Ti_to_that_A": 2.62, "host_atoms_well_off_their_sites": 1, "over_the_lowest_form_eV": {"r²SCAN": 1.05}}], "lowest_form_over_the_lowest_state_of_Ti_here_eV": {"r²SCAN": 0.3, "PBEsol": 0.43, "RPBE": 0.36}, "main_hops": [{"hop": 1, "between_forms": ["one that isn't listed", "one that isn't listed"], "atoms_that_move_A": [["Ti", 2.57]], "Ti_at_the_top": {"height_A": 0.54, "neighbours_A": {"Al": [2.71, 2.75, 2.76, 2.81, 2.99, 3.04, 3.05, 3.25, 3.37, 3.38, 3.39]}, "next_atom_beyond_those_A": 3.54, "Voronoi_volume_A3": 20.6}, "top_over_the_lowest_form_eV": {"r²SCAN": 1.18}}, {"hop": 2, "between_forms": ["E", "D"], "atoms_that_move_A": [["Ti", 2.45], ["Al", 1.13], ["Al", 0.86]], "Ti_at_the_top": {"height_A": 0.81, "neighbours_A": {"Al": [2.63, 2.65, 2.7, 2.72, 2.76, 2.76, 3.01, 3.09, 3.11, 3.18, 3.34]}, "next_atom_beyond_those_A": 3.78, "Voronoi_volume_A3": 18.3}, "top_over_its_two_ends_eV": {"r²SCAN": [0.2, 0.84]}, "top_over_the_lowest_form_eV": {"r²SCAN": 1.25}}], "lowest_route_along_[-111]": {"hops_in_a_repeat": 14, "repeat_A": {"[-111]": 2.31, "[1-45]": 4.31}, "highest_hop": 2, "migration_barrier_eV": {"r²SCAN": 1.25, "PBEsol": 1.1, "RPBE": 1.03}}, "lowest_route_along_[1-45]": {"hops_in_a_repeat": 14, "repeat_A": {"[-111]": 2.31, "[1-45]": 4.31}, "highest_hop": 2, "migration_barrier_eV": {"r²SCAN": 1.25, "PBEsol": 1.1, "RPBE": 1.03}}}, {"defect": "Ti as an interstitial, or on a site beside an interstitial Al atom", "searched": {"PET-MAD": {"starts": 228, "forms": 100, "paths": 1065}, "r²SCAN": {"forms": 9, "paths": 4, "further_tops_looked_at": 7}}, "forms": [{"form": "A", "Ti": {"height_A": 0.66, "neighbours_A": {"Al": [2.74, 2.77, 2.79, 2.84, 2.88, 2.88, 2.9, 2.91, 2.91, 2.92, 2.96, 3.06, 3.17]}, "next_atom_beyond_those_A": 4.19, "Voronoi_volume_A3": 16.7, "from_the_nearest_Al_site_A": 0.05}, "Al_atom_farthest_off_a_site": {"height_A": 0.66, "neighbours_A": {"Al": [2.48, 2.59, 2.59, 2.67, 2.69, 2.77, 2.8, 2.83, 3.01], "Ti": [2.84]}, "next_atom_beyond_those_A": 3.6, "Voronoi_volume_A3": 15.3, "from_the_nearest_Al_site_A": 1.75}, "Ti_to_that_A": 2.84, "host_atoms_well_off_their_sites": 1, "over_the_lowest_form_eV": {"r²SCAN": 0.0}}, {"form": "B", "Ti": {"height_A": 3.37, "neighbours_A": {"Al": [2.76, 2.78, 2.79, 2.8, 2.8, 2.81, 2.81, 2.81, 2.81, 2.82, 2.82, 2.82]}, "next_atom_beyond_those_A": 3.93, "Voronoi_volume_A3": 15.6, "from_the_nearest_Al_site_A": 0.07}, "Al_atom_farthest_off_a_site": {"height_A": 0.66, "neighbours_A": {"Al": [2.47, 2.58, 2.59, 2.7, 2.73, 2.75, 2.75, 2.81, 2.89, 3.01]}, "next_atom_beyond_those_A": 3.59, "Voronoi_volume_A3": 15.3, "from_the_nearest_Al_site_A": 1.76}, "Ti_to_that_A": 6.13, "host_atoms_well_off_their_sites": 1, "over_the_lowest_form_eV": {"r²SCAN": 0.09}}, {"form": "C", "Ti": {"height_A": 1.87, "neighbours_A": {"Al": [2.67, 2.71, 2.76, 2.78, 2.78, 2.79, 2.81, 2.81, 2.83, 2.84, 2.91, 3.0]}, "next_atom_beyond_those_A": 3.95, "Voronoi_volume_A3": 15.6, "from_the_nearest_Al_site_A": 0.12}, "Al_atom_farthest_off_a_site": {"height_A": 0.63, "neighbours_A": {"Al": [2.46, 2.59, 2.6, 2.67, 2.71, 2.79, 2.82, 2.85, 3.09], "Ti": [2.71]}, "next_atom_beyond_those_A": 3.62, "Voronoi_volume_A3": 15.3, "from_the_nearest_Al_site_A": 1.73}, "Ti_to_that_A": 2.71, "host_atoms_well_off_their_sites": 1, "over_the_lowest_form_eV": {"r²SCAN": 0.1}}, {"form": "D", "Ti": {"height_A": 2.0, "neighbours_A": {"Al": [2.75, 2.75, 2.77, 2.77, 2.78, 2.79, 2.81, 2.81, 2.83, 2.84, 2.85]}, "next_atom_beyond_those_A": 3.77, "Voronoi_volume_A3": 16.2, "from_the_nearest_Al_site_A": 0.08}, "Al_atom_farthest_off_a_site": {"height_A": 0.63, "neighbours_A": {"Al": [2.47, 2.58, 2.63, 2.68, 2.73, 2.75, 2.78, 2.8, 2.88, 3.04]}, "next_atom_beyond_those_A": 3.62, "Voronoi_volume_A3": 15.5, "from_the_nearest_Al_site_A": 1.72}, "Ti_to_that_A": 3.77, "host_atoms_well_off_their_sites": 2, "over_the_lowest_form_eV": {"r²SCAN": 0.4}}, {"form": "E", "Ti": {"height_A": 1.55, "neighbours_A": {"Al": [2.49, 2.71, 2.72, 2.73, 2.75, 2.83, 2.84, 2.88, 2.92, 2.95, 3.14]}, "next_atom_beyond_those_A": 3.53, "Voronoi_volume_A3": 16.4, "from_the_nearest_Al_site_A": 0.54}, "Al_atom_farthest_off_a_site": {"height_A": 0.84, "neighbours_A": {"Ti": [2.49], "Al": [2.5, 2.56, 2.63, 2.65, 2.68, 2.75, 2.81, 2.81]}, "next_atom_beyond_those_A": 3.27, "Voronoi_volume_A3": 14.6, "from_the_nearest_Al_site_A": 2.0}, "Ti_to_that_A": 2.49, "host_atoms_well_off_their_sites": 1, "over_the_lowest_form_eV": {"r²SCAN": 0.74}}, {"form": "F", "Ti": {"height_A": 1.64, "neighbours_A": {"Al": [2.59, 2.62, 2.65, 2.71, 2.82, 2.83, 2.88, 2.9, 2.94, 3.07, 3.12, 3.2]}, "next_atom_beyond_those_A": 3.61, "Voronoi_volume_A3": 16.2, "from_the_nearest_Al_site_A": 0.97}, "Al_atom_farthest_off_a_site": {"height_A": 0.43, "neighbours_A": {"Ti": [2.59], "Al": [2.63, 2.63, 2.68, 2.68, 2.72, 2.76, 2.83, 2.96, 3.15, 3.15]}, "next_atom_beyond_those_A": 3.67, "Voronoi_volume_A3": 15.6, "from_the_nearest_Al_site_A": 1.7}, "Ti_to_that_A": 2.59, "host_atoms_well_off_their_sites": 4, "over_the_lowest_form_eV": {"r²SCAN": 1.23}}], "lowest_form_over_the_lowest_state_of_Ti_here_eV": {"r²SCAN": 0.34, "PBEsol": 0.35, "RPBE": 0.31}, "main_hops": [{"hop": 1, "between_forms": ["F", "E"], "atoms_that_move_A": [["Al", 1.53], ["Al", 1.45], ["Al", 1.38]], "Al_at_the_top": {"height_A": 0.25, "neighbours_A": {"Al": [2.66, 2.69, 2.72, 2.72, 2.73, 2.81, 2.86, 2.93, 2.93, 2.93]}, "next_atom_beyond_those_A": 3.69, "Voronoi_volume_A3": 17.3}, "top_over_its_two_ends_eV": {"r²SCAN": [0.11, 0.6]}, "top_over_the_lowest_form_eV": {"r²SCAN": 1.34}}, {"hop": 2, "between_forms": ["F", "D"], "atoms_that_move_A": [["Ti", 1.93], ["Al", 1.73], ["Al", 1.49], ["Al", 1.17]], "Ti_at_the_top": {"height_A": 1.64, "neighbours_A": {"Al": [2.57, 2.66, 2.69, 2.72, 2.77, 2.89, 2.92, 2.98, 3.0, 3.05, 3.18]}, "next_atom_beyond_those_A": 3.59, "Voronoi_volume_A3": 17.0}, "top_over_its_two_ends_eV": {"r²SCAN": [0.11, 0.94]}, "top_over_the_lowest_form_eV": {"r²SCAN": 1.34}}], "lowest_route_along_[-111]": {"hops_in_a_repeat": 5, "repeat_A": {"[-111]": 2.31, "[1-45]": 4.31}, "highest_hop": 2, "migration_barrier_eV": {"r²SCAN": 1.34, "PBEsol": 1.17, "RPBE": 1.11}}, "lowest_route_along_[1-45]": {"hops_in_a_repeat": 5, "repeat_A": {"[-111]": 2.31, "[1-45]": 4.31}, "highest_hop": 2, "migration_barrier_eV": {"r²SCAN": 1.34, "PBEsol": 1.17, "RPBE": 1.11}}}], "result": {"in the perfect crystal": {"carried_in_r²SCAN_by": "Ti in place of Al, with one Al vacancy", "activation_energy_eV": {"r²SCAN": 2.32, "PBEsol": 2.26, "RPBE": 2.06}}, "along [-111]": {"carried_in_r²SCAN_by": "Ti in place of Al, with one Al vacancy", "activation_energy_eV": {"r²SCAN": 1.55, "PBEsol": 1.51, "RPBE": 1.39}}, "along [1-45]": {"carried_in_r²SCAN_by": "Ti in place of Al, with one Al vacancy", "activation_energy_eV": {"r²SCAN": 1.55, "PBEsol": 1.51, "RPBE": 1.39}}, "segregation_energy_eV_negative_if_bound": {"r²SCAN": -0.04, "PBEsol": 0.0, "RPBE": 0.01}, "easiest_top_over_the_lowest_state_in_the_perfect_crystal_eV": {"r²SCAN": 1.52, "PBEsol": 1.51, "RPBE": 1.4}, "easiest_direction_less_the_perfect_crystal_eV": {"r²SCAN": -0.77, "PBEsol": -0.75, "RPBE": -0.67}, "agreement": "The methods agree on the sign. In r²SCAN, PBEsol and RPBE the activation energy is lower along the boundary. They span 0.10 eV, or 13% of the largest.", "with_the_segregation_energy_counted": {"about": "That difference plus the segregation energy is the change in the activation energy of the flux of Ti, while it's dilute and in equilibrium with the perfect crystal. A strongly bound one soon fills its sites, and then gains less.", "easiest_direction_less_the_perfect_crystal_eV": {"r²SCAN": -0.81, "PBEsol": -0.75, "RPBE": -0.66}, "agreement": "The methods agree on the sign. In r²SCAN, PBEsol and RPBE that flux has a lower activation energy along the boundary. They span 0.15 eV, or 19% of the largest."}, "log10_rates": {"about": "The common logarithm of (kT/h) exp(−E/kT), per second, with that activation energy as E. The prefactor is assumed, and entropies and correlation are left out, so it may be off by a few powers of ten.", "at_100_C": {"easiest direction": {"r²SCAN": -8.0, "PBEsol": -7.5, "RPBE": -5.9, "spread": 2.1}, "perfect crystal": {"r²SCAN": -18.4, "PBEsol": -17.6, "RPBE": -14.9, "spread": 3.5}}, "at_400_C": {"easiest direction": {"r²SCAN": 1.5, "PBEsol": 1.8, "RPBE": 2.7, "spread": 1.2}, "perfect crystal": {"r²SCAN": -4.2, "PBEsol": -3.8, "RPBE": -2.3, "spread": 1.9}}}}, "structures": {"of": "Ti in place of Al, with one Al vacancy, at the boundary, relaxed in r²SCAN", "cell_A": [[9.2253, -4.3147, 0.0], [9.2253, 8.6294, 0.0], [0.0, 0.0, 28.6391]], "boundary_at_z_A": 14.32, "symbols": "Al Al Al Al Al Al Al Al Al Al Al Al Al Al Al Al Al Al Al Al Al Al Al Al Al Al Al Al Al Al Al Al Al Al Al Al Al Al Al Al Al Al Al Al Al Al Al Al Al Al Al Al Al Al Al Al Al Al Al Al Al Al Al Al Al Al Al Al Al Al Al Al Al Al Al Al Al Al Al Al Al Al Al Al Al Al Al Al Al Al Al Al Al Al Al Al Al Al Al Al Al Al Al Al Al Al Al Al Al Al Al Al Al Al Al Al Al Al Al Al Al Al Al Al Al Al Al Al Al Al Al Al Al Al Al Al Al Al Al Al Al Al Al Al Al Al Al Al Al Al Al Al Al Al Al Al Al Al Al Al Al Al Al Al Al Al Al Al Al Al Al Al Al Al Al Al Al Al Al Al Al Al Al Al Al Al Al Al Al Al Al Al Al Al Al Al Al Al Al Al Al Al Al Al Al Al Ti", "lowest_form_A": [[0.85, 4.32, 0.5], [0.96, 1.6, 0.66], [-1.57, 3.04, 1.02], [3.22, 4.66, 1.96], [1.38, 3.29, 26.8], [1.42, 6.31, 27.45], [3.55, 4.68, 27.94], [7.77, 4.32, 0.5], [7.88, 1.6, 0.66], [5.35, 3.04, 1.02], [10.14, 4.66, 1.96], [8.3, 3.29, 26.8], [8.34, 6.31, 27.45], [10.47, 4.68, 27.94], [5.47, 8.63, 0.5], [5.58, 5.92, 0.66], [3.04, 7.36, 1.02], [7.83, 8.97, 1.96], [6.0, 7.6, 26.8], [6.04, 10.63, 27.45], [8.16, 8.99, 27.94], [12.38, 8.63, 0.5], [12.5, 5.92, 0.66], [9.96, 7.36, 1.02], [14.75, 8.97, 1.96], [12.91, 7.6, 26.8], [12.96, 10.63, 27.45], [15.08, 8.99, 27.94], [0.9, 6.21, 2.44], [0.89, 3.34, 3.0], [-1.38, 4.9, 3.43], [3.21, 6.48, 4.03], [3.21, 3.7, 4.6], [0.91, 5.23, 5.11], [0.91, 2.46, 5.67], [-1.39, 4.0, 6.17], [3.2, 5.55, 6.73], [0.91, 7.09, 7.24], [0.92, 4.31, 7.82], [0.93, 1.54, 8.36], [-1.38, 3.07, 8.86], [3.2, 4.59, 9.49], [0.89, 6.21, 9.89], [0.96, 3.37, 10.53], [-1.38, 4.9, 10.96], [3.2, 6.46, 11.55], [0.93, 5.32, 12.47], [0.9, 2.26, 13.11], [-1.24, 3.89, 13.64], [1.51, 4.26, 14.77], [1.33, 7.0, 14.96], [3.88, 5.53, 15.22], [-0.89, 3.96, 16.26], [1.41, 2.38, 16.71], [1.42, 5.27, 17.26], [3.68, 3.71, 17.7], [-0.92, 2.13, 18.29], [-0.92, 4.9, 18.87], [1.39, 3.38, 19.36], [1.38, 6.16, 19.92], [3.68, 4.59, 20.45], [-0.92, 3.06, 20.99], [1.39, 1.53, 21.52], [1.38, 4.3, 22.07], [1.39, 7.08, 22.6], [3.68, 5.54, 23.14], [-0.92, 4.0, 23.69], [1.38, 2.42, 24.19], [1.36, 5.23, 24.77], [3.71, 3.71, 25.26], [-0.92, 2.15, 25.82], [-0.91, 4.86, 26.57], [7.82, 6.21, 2.43], [7.81, 3.34, 3.0], [5.53, 4.9, 3.43], [10.14, 6.48, 4.02], [10.13, 3.7, 4.59], [7.82, 5.24, 5.1], [7.82, 2.45, 5.64], [5.52, 4.01, 6.17], [10.13, 5.55, 6.71], [7.83, 7.08, 7.24], [7.82, 4.31, 7.78], [7.82, 1.53, 8.31], [5.53, 3.06, 8.86], [10.13, 4.62, 9.4], [7.83, 6.18, 9.91], [7.82, 3.38, 10.48], [5.48, 4.88, 11.0], [10.17, 6.43, 11.55], [10.11, 3.74, 12.24], [7.82, 5.34, 12.49], [7.83, 2.27, 13.16], [5.72, 3.92, 13.64], [8.36, 4.3, 14.81], [8.24, 7.02, 14.97], [10.75, 5.55, 15.38], [6.01, 3.96, 16.27], [8.3, 2.38, 16.72], [8.32, 5.28, 17.3], [10.59, 3.7, 17.72], [6.0, 2.12, 18.3], [5.99, 4.91, 18.88], [8.3, 3.37, 19.38], [8.31, 6.17, 19.92], [10.61, 4.61, 20.44], [5.99, 3.06, 20.99], [8.3, 1.53, 21.53], [8.3, 4.3, 22.07], [8.31, 7.08, 22.6], [10.6, 5.54, 23.14], [6.0, 4.0, 23.69], [8.3, 2.43, 24.19], [8.28, 5.23, 24.77], [10.63, 3.71, 25.26], [6.0, 2.14, 25.82], [6.01, 4.86, 26.57], [5.51, 10.52, 2.44], [5.5, 7.66, 3.0], [3.23, 9.21, 3.44], [7.83, 10.8, 4.02], [7.82, 8.02, 4.59], [5.52, 9.55, 5.11], [5.51, 6.77, 5.65], [3.22, 8.32, 6.18], [7.82, 9.86, 6.71], [5.53, 11.4, 7.25], [5.51, 8.62, 7.8], [5.5, 5.83, 8.34], [3.22, 7.38, 8.89], [7.82, 8.91, 9.4], [5.52, 10.52, 9.9], [5.53, 7.68, 10.49], [3.2, 9.27, 11.03], [7.85, 10.77, 11.51], [7.79, 8.07, 12.26], [5.52, 9.67, 12.49], [5.46, 6.61, 13.14], [3.34, 8.32, 13.62], [6.06, 8.63, 14.81], [5.89, 11.36, 14.94], [8.48, 9.93, 15.29], [3.69, 8.24, 16.26], [5.99, 6.71, 16.71], [6.0, 9.6, 17.29], [8.29, 8.04, 17.7], [3.7, 6.44, 18.32], [3.69, 9.25, 18.84], [6.0, 7.69, 19.38], [6.0, 10.48, 19.93], [8.3, 8.92, 20.44], [3.7, 7.39, 20.98], [6.0, 5.84, 21.53], [6.0, 8.62, 22.07], [6.0, 11.4, 22.6], [8.29, 9.85, 23.14], [3.7, 8.32, 23.69], [6.0, 6.74, 24.2], [5.98, 9.55, 24.77], [8.32, 8.02, 25.26], [3.69, 6.46, 25.82], [3.7, 9.17, 26.56], [12.43, 10.53, 2.44], [12.42, 7.66, 3.0], [10.14, 9.22, 3.43], [14.74, 10.8, 4.02], [14.74, 8.02, 4.59], [12.43, 9.55, 5.11], [12.44, 6.77, 5.66], [10.14, 8.33, 6.18], [14.74, 9.86, 6.71], [12.45, 11.4, 7.3], [12.44, 8.62, 7.82], [12.44, 5.84, 8.33], [10.14, 7.38, 8.86], [14.74, 8.94, 9.42], [12.45, 10.5, 10.04], [12.46, 7.7, 10.55], [10.11, 9.17, 10.97], [14.74, 10.78, 11.57], [14.8, 8.07, 12.24], [12.51, 9.55, 12.7], [12.58, 6.82, 13.53], [10.24, 8.21, 13.58], [12.94, 11.26, 14.97], [15.36, 9.85, 15.34], [10.64, 8.29, 16.21], [12.92, 6.77, 16.58], [12.97, 9.53, 17.11], [15.21, 8.03, 17.69], [10.62, 6.45, 18.27], [10.62, 9.22, 18.85], [12.92, 7.7, 19.34], [12.92, 10.47, 19.87], [15.21, 8.92, 20.44], [10.62, 7.38, 20.99], [12.92, 5.84, 21.52], [12.92, 8.62, 22.05], [12.92, 11.39, 22.59], [15.21, 9.85, 23.14], [10.62, 8.32, 23.69], [12.91, 6.75, 24.19], [12.9, 9.55, 24.77], [15.24, 8.03, 25.26], [10.61, 6.46, 25.82], [10.62, 9.17, 26.57], [3.22, 3.7, 12.36]], "top_of_the_easiest_route_A": [[0.85, 4.32, 0.5], [0.96, 1.6, 0.66], [-1.57, 3.04, 1.02], [3.22, 4.66, 1.96], [1.38, 3.29, 26.8], [1.42, 6.31, 27.45], [3.55, 4.68, 27.94], [7.77, 4.32, 0.5], [7.88, 1.6, 0.66], [5.35, 3.04, 1.02], [10.14, 4.66, 1.96], [8.3, 3.29, 26.8], [8.34, 6.31, 27.45], [10.47, 4.68, 27.94], [5.47, 8.63, 0.5], [5.58, 5.92, 0.66], [3.04, 7.36, 1.02], [7.83, 8.97, 1.96], [6.0, 7.6, 26.8], [6.04, 10.63, 27.45], [8.16, 8.99, 27.94], [12.38, 8.63, 0.5], [12.5, 5.92, 0.66], [9.96, 7.36, 1.02], [14.75, 8.97, 1.96], [12.91, 7.6, 26.8], [12.96, 10.63, 27.45], [15.08, 8.99, 27.94], [0.9, 6.21, 2.43], [0.88, 3.34, 2.99], [-1.39, 4.9, 3.43], [3.21, 6.48, 4.01], [3.21, 3.7, 4.58], [0.9, 5.24, 5.09], [0.89, 2.45, 5.64], [-1.4, 4.01, 6.16], [3.2, 5.55, 6.7], [0.9, 7.08, 7.25], [0.9, 4.31, 7.78], [0.89, 1.52, 8.31], [-1.4, 3.08, 8.84], [3.21, 4.6, 9.36], [0.9, 6.16, 9.96], [0.93, 3.37, 10.45], [-1.4, 4.89, 11.02], [3.2, 6.44, 11.52], [3.28, 3.72, 12.1], [1.01, 5.21, 12.61], [0.89, 2.46, 13.16], [-1.54, 3.67, 13.58], [1.29, 6.98, 14.92], [3.63, 5.49, 15.38], [1.39, 2.47, 16.86], [1.48, 5.27, 17.38], [3.72, 3.7, 17.8], [-0.94, 2.17, 18.29], [-0.91, 4.87, 18.83], [1.4, 3.38, 19.47], [1.39, 6.16, 19.95], [3.7, 4.61, 20.49], [-0.92, 3.07, 21.02], [1.38, 1.52, 21.56], [1.39, 4.31, 22.1], [1.39, 7.09, 22.62], [3.68, 5.55, 23.16], [-0.91, 4.0, 23.7], [1.38, 2.42, 24.21], [1.36, 5.24, 24.78], [3.71, 3.71, 25.28], [-0.92, 2.15, 25.82], [-0.91, 4.86, 26.57], [7.82, 6.21, 2.43], [7.8, 3.34, 2.99], [5.53, 4.9, 3.43], [10.13, 6.48, 4.01], [10.12, 3.7, 4.59], [7.82, 5.23, 5.09], [7.82, 2.45, 5.64], [5.52, 4.0, 6.16], [10.11, 5.54, 6.7], [7.81, 7.08, 7.23], [7.82, 4.3, 7.79], [7.83, 1.52, 8.33], [5.53, 3.06, 8.84], [10.1, 4.6, 9.4], [7.81, 6.18, 9.89], [7.84, 3.36, 10.5], [5.51, 4.88, 10.96], [10.09, 6.47, 11.54], [10.06, 3.72, 12.25], [7.77, 5.32, 12.48], [7.92, 2.05, 13.46], [5.64, 3.76, 13.66], [8.31, 4.33, 14.81], [8.29, 7.03, 14.99], [10.74, 5.54, 15.37], [5.97, 3.91, 16.27], [8.36, 2.25, 16.63], [8.3, 5.25, 17.3], [10.59, 3.73, 17.73], [6.04, 2.1, 18.3], [6.01, 4.9, 18.88], [8.31, 3.35, 19.36], [8.3, 6.17, 19.94], [10.6, 4.6, 20.46], [6.02, 3.06, 21.01], [8.3, 1.52, 21.52], [8.31, 4.3, 22.07], [8.3, 7.08, 22.62], [10.6, 5.54, 23.16], [6.01, 4.0, 23.7], [8.3, 2.43, 24.2], [8.28, 5.24, 24.78], [10.63, 3.72, 25.27], [6.0, 2.14, 25.82], [6.01, 4.86, 26.57], [5.51, 10.52, 2.43], [5.5, 7.66, 2.99], [3.22, 9.21, 3.43], [7.82, 10.8, 4.01], [7.82, 8.02, 4.58], [5.51, 9.54, 5.09], [5.5, 6.76, 5.64], [3.21, 8.32, 6.16], [7.81, 9.86, 6.7], [5.51, 11.39, 7.24], [5.5, 8.62, 7.78], [5.51, 5.84, 8.31], [3.2, 7.38, 8.86], [7.8, 8.9, 9.38], [5.49, 10.48, 9.88], [5.51, 7.67, 10.48], [3.15, 9.21, 10.97], [7.81, 10.72, 11.43], [7.75, 8.04, 12.28], [5.48, 9.63, 12.47], [5.39, 6.52, 13.24], [3.31, 8.25, 13.61], [6.13, 8.62, 14.78], [5.64, 11.27, 14.92], [8.44, 10.18, 15.43], [3.69, 8.27, 16.25], [5.96, 6.68, 16.66], [5.99, 9.6, 17.27], [8.24, 8.03, 17.73], [3.72, 6.46, 18.32], [3.68, 9.23, 18.88], [5.99, 7.7, 19.38], [5.99, 10.48, 19.94], [8.29, 8.94, 20.45], [3.69, 7.38, 21.01], [6.0, 5.85, 21.54], [6.0, 8.62, 22.08], [5.99, 11.39, 22.62], [8.29, 9.85, 23.15], [3.7, 8.32, 23.7], [6.0, 6.74, 24.2], [5.98, 9.55, 24.78], [8.32, 8.02, 25.28], [3.69, 6.46, 25.83], [3.71, 9.17, 26.57], [12.43, 10.53, 2.43], [12.42, 7.66, 2.99], [10.14, 9.21, 3.43], [14.74, 10.79, 4.01], [14.74, 8.02, 4.58], [12.43, 9.54, 5.09], [12.42, 6.76, 5.63], [10.13, 8.32, 6.16], [14.74, 9.85, 6.69], [12.44, 11.4, 7.22], [12.43, 8.62, 7.77], [12.41, 5.83, 8.31], [10.12, 7.38, 8.85], [14.74, 8.91, 9.39], [12.45, 10.49, 9.87], [12.4, 7.68, 10.46], [10.09, 9.23, 10.98], [14.8, 10.74, 11.52], [14.63, 8.04, 12.16], [12.42, 9.67, 12.45], [12.36, 6.64, 13.18], [10.22, 8.35, 13.62], [12.81, 8.72, 14.83], [12.43, 11.47, 14.83], [15.34, 9.74, 15.45], [10.52, 8.31, 16.28], [12.84, 6.75, 16.76], [12.92, 9.63, 17.31], [15.24, 8.01, 17.7], [10.58, 6.46, 18.32], [10.59, 9.24, 18.9], [12.92, 7.7, 19.39], [12.94, 10.47, 19.97], [15.23, 8.92, 20.46], [10.61, 7.38, 21.01], [12.91, 5.84, 21.54], [12.92, 8.61, 22.08], [12.92, 11.39, 22.63], [15.22, 9.85, 23.15], [10.62, 8.32, 23.71], [12.91, 6.74, 24.21], [12.9, 9.54, 24.78], [15.24, 8.03, 25.27], [10.61, 6.46, 25.83], [10.62, 9.17, 26.57], [0.5, 4.35, 15.13]]}, "notes_on_the_results": {"doubts": ["For Ti in place of Al, with one Al vacancy, at the boundary: the host can rebuild around it into a structure that is 0.06 eV lower in r²SCAN, at the relaxations' settings. That was set aside, so its forms here are only metastable, and a route through rebuilt ones might have a lower top."]}, "run_times": ["search for forms and paths on the learned potential PET-MAD, 22 runs (107 to 209 atoms): 2 to 4,592 s each on 8 vCPUs (AMD EPYC, Intel Xeon).", "search for forms and paths on the learned potential PET-MAD, 2 runs (207 to 209 atoms): 10,029 to 14,359 s each on 16 vCPUs (AMD EPYC).", "force constants on the learned potential PET-MAD, from which DFT's optimiser starts, 17 runs (207 to 209 atoms): 65 to 296 s each on 8 vCPUs (AMD EPYC, Intel Xeon).", "r²SCAN relaxations of forms, paths and saddles in the DFT code, 23 runs (207 to 209 atoms): 8 to 80 s each on one H100.", "r²SCAN single point, with a search for lower electronic states, in the DFT code, 24 runs (107 to 256 atoms): 18 to 37 s each on one H100.", "PBEsol stresses of the perfect crystal, for its lattice, in the DFT code (1 atoms): 4 s on 16 vCPUs (AMD EPYC).", "PBEsol single point, with a search for lower electronic states, in the DFT code, 10 runs (107 to 209 atoms): 10 to 27 s each on one H100.", "RPBE stresses of the perfect crystal, for its lattice, in the DFT code (1 atoms): 4 s on 16 vCPUs (AMD EPYC).", "RPBE single point, with a search for lower electronic states, in the DFT code, 10 runs (107 to 209 atoms): 11 to 25 s each on one H100.", "r²SCAN single point, with a search for lower electronic states, in the DFT code (208 atoms): 203 s on 16 vCPUs (AMD EPYC).", "PBEsol single point, with a search for lower electronic states, in the DFT code, 2 runs (108 to 208 atoms): 85 to 236 s each on 16 vCPUs (AMD EPYC 9755, Intel Xeon).", "RPBE single point, with a search for lower electronic states, in the DFT code, 2 runs (108 to 208 atoms): 46 to 198 s each on 16 vCPUs (AMD EPYC, Intel Xeon 6975P-C).", "r²SCAN relaxations of forms, paths and saddles in the DFT code, 5 runs (107 to 108 atoms): 82 to 224 s each on 8 vCPUs (AMD EPYC, Intel Xeon).", "r²SCAN single point, with a search for lower electronic states, in the DFT code (108 atoms): 119 s on 8 vCPUs (AMD EPYC).", "r²SCAN relaxation, 2 runs (108 to 256 atoms): 21 to 147 s each on 8 vCPUs (AMD EPYC, Intel Xeon)."]}